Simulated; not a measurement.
{"formula": "FrEuBi", "space_group": "P4/nmm", "property": "magnetic ground state among collinear orders", "method": {"name": "r²SCAN+rVV10", "program": "dft", "known_error": "On compounds whose moments are Eu's in our tests, it told rightly whether a magnet has a net moment or is an antiferromagnet in 40 of 65, gave a net moment to 25 of the 51 antiferromagnets, and gave moments to all 6 that have no magnetic order."}, "notes": ["The moments are spins alone, and a site's is that within a sphere whose radius is about 0.4 of its atom's shortest bond.", "The values with spin–orbit coupling rest on a further run, with no atom moved and the spins started along c. All the others leave it out.", "Nearly all the compounds of Fr from which the hull is built are copies of like elements' compounds, so a missing competing phase is likelier than usual.", "r²SCAN can make the volume of a compound of divalent Eu 5% too small.", "r²SCAN puts europium's filled 4f states too high, so the real gap may be much wider than r²SCAN's.", "With spin–orbit coupling a gap in r²SCAN+rVV10 is usually too narrow, so it needn't be nearer the real one than the gap without."], "caution": "Some of these results are doubtful; see the notes after them.", "structure": {"origin_choice": 2, "cell": {"a": 5.657, "c": 9.032}, "sites": [["Fr", "2c", 0.25, 0.25, 0.3672], ["Eu", "2a", 0.75, 0.25, 0], ["Bi", "2c", 0.25, 0.25, 0.8064]], "relaxed_in": "r²SCAN+rVV10", "starting_structure": "a guess, made by putting other elements into another crystal's structure, with its cell estimated from like compounds, by learned potentials and a fit to DFT's volumes"}, "values": {"magnetic_order": "antiferromagnetic", "kind_of_order_is_decided_in_this_method": false, "net_moment_μB_per_formula_unit": 0.0, "site_moments_μB": {"Eu": [6.96, -6.96]}, "with_spin_orbit": {"sizes_of_spin_moments_μB": {"Eu": 6.93}}, "without_it_on_the_same_k_points": {"sizes_of_spin_moments_μB": {"Eu": 6.96}}, "list_of_orders": [{"order": "the ground state's order (spins opposed in half of the Eu–Eu pairs at 3.99 Å, all at 5.64 Å and none at 9.06 Å)", "energy_meV_per_magnetic_atom": -1.0}, {"order": "spins opposed in half of the Eu–Eu pairs at 3.99 Å, all at 5.64 Å and all at 9.06 Å", "energy_meV_per_magnetic_atom": -0.8}, {"order": "spins opposed in half of the Eu–Eu pairs at 3.99 Å, all at 5.64 Å and half at 9.06 Å", "energy_meV_per_magnetic_atom": -0.6}, {"order": "parallel spins", "energy_meV_per_magnetic_atom": 0}, {"order": "spins opposed in all of the Eu–Eu pairs at 3.99 Å, none at 5.64 Å and all at 9.06 Å", "energy_meV_per_magnetic_atom": 12.3}]}, "ground_state": {"method": "r²SCAN+rVV10", "program": "dft", "energy_above_hull_meV_per_atom": 0}, "notes_on_the_results": {"notes": ["By their coarse meshes of k-points, the list's energies can be several meV off.", "The magnetic order is undecided, since the lowest states are too close to rank with confidence. One of them has a net moment of 7.0 μB per formula unit, and the values are for another. Spins are opposed in half of the Eu–Eu pairs at 4.00 Å and in all at 5.66 Å. The spins form alternating (110) layers, 4.0 Å apart.", "This is the lowest state found from nine collinear starts. The list's distances and energies, per Eu, are from rougher runs with fewer k-points, on the structure relaxed from parallel spins. With the two compared states relaxed and with the full k-points, this state lies 1.0 meV per Eu below parallel spins. The list leaves out further states, from +0.5 up.", "In its magnetic order, a distortion strains the crystal by up to 0.3%, which is averaged out in the structure that is given."]}}